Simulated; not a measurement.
{"formula": "Ra2YRuO6", "space_group": "Fm-3m", "property": "effective masses", "method": {"name": "r²SCAN without spin–orbit coupling or phonons, as the bare bands' conductivity masses, averaged over each edge's carriers at 300 K", "program": "The DFT code and BoltzTraP2 26.3.1"}, "notes": ["The distance to the next band is the least at one k-point, among the states within 0.1 eV of the edge.", "The masses are averaged over magnetic domains.", "Spin–orbit coupling on its heavy atoms can change the masses markedly.", "The moments are held in their order, which a real crystal may have lost at 300 K. Another order, even of nearly the same energy, can halve or double a heavy mass.", "The remaining notes are on the crystal's structure and ground state.", "Nearly all the compounds of Ra from which the hull is built are copies of like elements' compounds, so a missing competing phase is likelier than usual.", "The magnetic orders were compared without spin–orbit coupling, which is strong on Ru, and can change which is lowest.", "r²SCAN can choose the wrong magnetic order, or give one to a crystal that really has none."], "caution": "Some of these results are doubtful; see the notes after them.", "values": {"electron_mass_mₑ": 0.92, "electron_density_of_states_mass_mₑ": 1.3, "effective_density_of_conduction_states_at_300_K_per_cm3": 3.6e+19, "distance_to_the_next_conduction_band_of_its_spin_eV": 0.48, "hole_mass_mₑ": 3.2, "hole_density_of_states_mass_mₑ": 3.8, "effective_density_of_valence_states_at_300_K_per_cm3": 1.9e+20, "distance_to_the_next_valence_band_of_its_spin_eV": 0.22}, "structure": {"cell": {"a": 8.439}, "sites": [["Ra", "8c", 0.25, 0.25, 0.25], ["Y", "4a", 0, 0, 0], ["Ru", "4b", 0.5, 0.5, 0.5], ["O", "24e", 0.2664, 0, 0]], "relaxed_in": "r²SCAN", "starting_structure": "a guess, made by putting other elements into another crystal's structure, with its cell estimated from like compounds, by learned potentials and a fit to DFT's volumes"}, "ground_state": {"method": "r²SCAN", "program": "dft", "energy_above_hull_meV_per_atom": 0, "magnetic_order": "antiferromagnetic"}, "notes_on_the_results": {"notes": ["The gap of these bands, 0.98 eV, is well under HSE06's, 2.24, so their edges may be other states than the real ones, or have other shapes.", "The magnetic cell is twice as large as the crystal's primitive cell. That folds the bands, so the next band can be the same one, brought from another wavevector.", "The remaining notes are on the crystal's structure and ground state.", "Without a U, the gap in r²SCAN of a compound with moments on an open d shell can be several times too narrow."], "on_the_method": {"known_error": "We have no test on magnets or on bands as narrow as its holes', whose masses depend strongly on the functional, and whose real carriers often hop as small polarons."}}, "run_times": {"this_property": ["r²SCAN single point with band energies, 5 runs (20 atoms, 150 k-points, spin-polarised): from 38 s (bands at 30 k-points) to 2.2 min (bands at 320 k-points) on 16 vCPUs, summing to 5.5 min.", "BoltzTraP2, band interpolation and Boltzmann transport (20 atoms, 10 bands, 380 irreducible k-points): 6 s on 4 vCPUs (Intel Xeon).", "Together these used 89 vCPU-minutes."]}}